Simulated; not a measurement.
{"formula": "Pd8P", "space_group": "I4/mmm", "property": "Bader charges", "method": {"name": "r²SCAN, with Bader's analysis of the density", "program": "our DFT code", "known_error": "In our tests on over 100 crystals, our DFT code's and VASP's mean charges of an element differed by 0.01 e in the median, and by about 0.3 e at most, in perchlorates, where our DFT code's match a calculation with all the electrons."}, "notes": ["A Bader charge is not an oxidation state: in a salt it's usually smaller, and in an alloy it also counts how the atoms share the space.", "Our own script averages the atoms' charges, and gives any maximum of the density on a bond between two like atoms of a non-metal or metalloid to those atoms.", "Electrons between the atoms, as in an electride, count as an atom's unless the density has a maximum there."], "structure": {"cell": {"a": 8.086, "c": 4.028}, "sites": [["Pd", "8h", 0.3356, 0.3356, 0], ["Pd", "8i", 0.3255, 0, 0], ["P", "2a", 0, 0, 0]], "relaxed_in": "r²SCAN", "starting_structure": "a guess, made by putting other elements into a known structure and scaling its cell"}, "values": {"mean_charges_e": {"Pd": 0.0, "P": 0.02}, "mean_basin_volumes_Å3": {"Pd": 14.7, "P": 14.1}}, "ground_state": {"method": "r²SCAN", "program": "our DFT code", "energy_above_hull_meV_per_atom": 179, "magnetic_order": "none"}, "run_times": {"this_property": ["Our DFT code, r²SCAN single point with Bader charges (9 atoms, 648 k-points): 31 s on 4 vCPUs (Intel Xeon)."]}}